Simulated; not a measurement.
{"formula": "Ba3Ca2Ge2N6", "space_group": "C2/c", "property": "Bader charges", "method": {"name": "r²SCAN, with Bader's analysis of the density", "program": "our DFT code", "known_error": "In our tests on over 100 crystals, our DFT code's and VASP's mean charges of an element differed by 0.01 e in the median, and by about 0.3 e at most, in perchlorates, where our DFT code's match a calculation with all the electrons."}, "notes": ["Sites are numbered by element in the order of the structure's list, and are given only where an element's atoms differ by 0.05 e or more.", "A Bader charge is not an oxidation state: in a salt it's usually smaller, and in an alloy it also counts how the atoms share the space.", "Our own script averages the atoms' charges, and gives any maximum of the density on a bond between two like atoms of a non-metal or metalloid to those atoms.", "The remaining notes are on the crystal's structure and ground state.", "The gap in r²SCAN is typically 20 to 30% too narrow, by our tests."], "values": {"mean_charges_e": {"Ba": 1.39, "Ca": 1.47, "Ge": 1.83, "N": -1.8}, "charges_of_unlike_sites_e": {"N1": -1.81, "N2": -1.83, "N3": -1.75}, "mean_basin_volumes_Å3": {"Ba": 25.7, "Ca": 13.8, "Ge": 9.6, "N": 18.7}}, "structure": {"cell": {"a": 10.241, "b": 6.894, "c": 13.647, "beta": 101.2}, "sites": [["Ba", "4e", 0, 0.1021, 0.25], ["Ba", "8f", 0.0571, 0.2373, 0.992], ["Ca", "8f", 0.152, 0.4325, 0.7187], ["Ge", "8f", 0.2194, 0.3584, 0.4181], ["N", "8f", 0.0547, 0.4653, 0.3682], ["N", "8f", 0.164, 0.0957, 0.6673], ["N", "8f", 0.2088, 0.081, 0.4432]], "relaxed_in": "r²SCAN", "starting_structure": "a guess, made by putting other elements into another crystal's structure, and relaxing or resizing it with learned potentials"}, "ground_state": {"method": "r²SCAN", "program": "our DFT code", "energy_above_hull_meV_per_atom": 0, "magnetic_order": "none"}, "run_times": {"this_property": ["Our DFT code, r²SCAN single point with Bader charges (26 atoms, 100 k-points): 22 s on 16 vCPUs (AMD EPYC)."]}}